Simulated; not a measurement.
{"formula": "BTe", "space_group": "R-3m", "property": "Bader charges", "method": {"name": "r²SCAN+rVV10, with Bader's analysis of the density", "program": "our DFT code", "known_error": "In our tests on over 100 crystals, our DFT code's and VASP's mean charges of an element differed by 0.01 e in the median, and by about 0.3 e at most, in perchlorates, where our DFT code's match a calculation with all the electrons."}, "notes": ["A Bader charge is not an oxidation state: in a salt it's usually smaller, and in an alloy it also counts how the atoms share the space.", "Our own script averages the atoms' charges, and gives any maximum of the density on a bond between two like atoms of a non-metal or metalloid to those atoms.", "The values leave out spin–orbit coupling.", "The remaining notes are on the crystal's structure and ground state.", "The gap in r²SCAN+rVV10 is typically 20 to 30% too narrow, by our tests.", "With spin–orbit coupling a gap in r²SCAN+rVV10 is usually too narrow, so it needn't be nearer the real one than the gap without."], "structure": {"cell": {"a": 3.572, "c": 22.511}, "sites": [["B", "6c", 0, 0, 0.0372], ["Te", "6c", 0, 0, 0.2507]], "relaxed_in": "r²SCAN+rVV10", "starting_structure": "a guess, made by putting other elements into a known structure and scaling its cell"}, "values": {"mean_charges_e": {"B": 0.05, "Te": -0.05}, "mean_basin_volumes_Å3": {"B": 9.8, "Te": 31.7}}, "ground_state": {"method": "r²SCAN+rVV10", "program": "our DFT code", "energy_above_hull_meV_per_atom": 130, "magnetic_order": "none"}, "run_times": {"this_property": ["Our DFT code, r²SCAN+rVV10 single point with Bader charges (4 atoms, 512 k-points): 8 s on 4 vCPUs (AMD EPYC)."]}}